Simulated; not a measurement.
{"series": "Clusters of 4 Co atoms", "what_changes": "the substrate", "about": "These values are gathered from the members' own records, and the series may have further members that aren't given here. A pair of members is compared in the methods that have both. The methods disagree on it if two put it in opposite orders, each by more than any stated margin, and it's otherwise too close to tell if one is within that margin. Signs are counted likewise. A percentage is null where the mean size is within the margin. Agreement between methods doesn't show that they're right.", "quantities": [{"quantity": "heaped less flat, for the whole cluster (positive if flat is lower), in eV", "methods_and_checks": ["Slab DFT in our DFT code, on the lowest flat and heaped clusters that a search with learned potentials and DFT found. Each semilocal method relaxed those, and any hybrid's or VASP's values are single points. A positive binding is a gain. One that breaks or much stretches a bond of the slab counts as reacted, and is used only where no other was found, or where most clusters react. A cluster is heaped if an atom sits on top of others, or stands over 1.2 Å above one and clearly further from the slab, so an upright one counts. Any other is called flat, and can be tilted, puckered or even three-dimensional. Either may be a saddle. This method missed our own marks against measurements. In r²SCAN+rVV10, dimers' binding on metals had a median error of 47% (0.09 eV; always guessing the measured median gives 34%), too strong in 6 of 14, with the right sign in 10 of 11 changes over 0.1 eV. Lone atoms' binding, nearly all on metals, had a median error of 26% (0.53 eV; always guessing the measured median gives 15%), too strong in 21 of 26, with the right sign in 48 of 62 changes over 0.1 eV. Whether the flat cluster of six is the lower gave the observed wetting in 50 of 59 pairs, and wrongly said 'wets' in 9 and 'does not wet' in 0, while guessing that metals alone are wetted gets 50. No nitride, silica or passivated face was among these. The search can miss a form's lowest cluster, and the slab, its mesh or a sheet's cell can be too small. A search of twice the effort from another seed, on 25 random pairs whose surface mostly stays intact, ended over 0.1 eV lower for 8 of 129 structures and as much higher for 1 (by at most 1.2 eV, or 11% of that one's binding against free atoms). It found 6 forms that the first hadn't, and missed 3. With a denser mesh (and a metal one layer thicker) or a wider sheet, the binding per atom of 12 clusters of four against free atoms moved by at most 0.09 eV (2%). Heaped less flat moved by at most 0.11 eV (10% of its mean size), but for one case whose new search missed the lowest heap, by 2.0 eV."], "members": [{"member": "Ag(111)", "r²SCAN+rVV10": 0.37, "RPBE": 0.09}, {"member": "Al(111)", "note": "A reacted structure lies 2.8 eV lower in r²SCAN+rVV10. Its own record lists doubts.", "r²SCAN+rVV10": 0.81, "RPBE": 0.47}, {"member": "Co(0001)", "RPBE": 0.98, "r²SCAN+rVV10": 1.13}, {"member": "Cu(100)", "r²SCAN+rVV10": 0.99, "RPBE": 0.81}, {"member": "Cu(111)", "r²SCAN+rVV10": 0.67, "RPBE": 0.36}, {"member": "Ir(111)", "r²SCAN+rVV10": 1.0, "RPBE": 0.62}, {"member": "Pt(111)", "note": "Its own record lists doubts.", "r²SCAN+rVV10": 0.96, "RPBE": 0.6}, {"member": "Rh(111)", "note": "Its own record lists doubts.", "PBEsol": 1.0, "r²SCAN+rVV10": 1.07, "RPBE": 0.71}, {"member": "Ru(0001)", "note": "Its own record lists doubts.", "r²SCAN+rVV10": 1.24, "RPBE": 0.91}, {"member": "Ru(0001), with a quarter layer of O in hcp hollows (2×2)", "note": "A reacted structure lies 0.7 eV lower in r²SCAN+rVV10. Its own record lists doubts.", "r²SCAN+rVV10": 0.66, "RPBE": 0.36}, {"member": "Ti(0001)", "note": "Its own record lists doubts.", "PBEsol": 2.67, "r²SCAN+rVV10": 1.58, "RPBE": 2.22}, {"member": "TiN(111), with a full layer of F in the places of the next N", "note": "A reacted structure lies 2.3 eV lower in r²SCAN+rVV10. Its own record lists doubts.", "r²SCAN+rVV10": -0.16, "RPBE": -0.14}, {"member": "TiN(111), with a full layer of NH in the places of the next N", "note": "A reacted structure lies 0.6 eV lower in r²SCAN+rVV10. Its own record lists doubts.", "r²SCAN+rVV10": 0.61, "RPBE": 0.55}, {"member": "TiN(111), with a full layer of O in the places of the next N", "note": "Its own record lists doubts.", "r²SCAN+rVV10": -0.43, "RPBE": -0.06}, {"member": "TiN(111), with a full layer of O in the places of the next N, and H on one O in three", "note": "A reacted structure lies 2.6 eV lower in r²SCAN+rVV10. Its own record lists doubts.", "r²SCAN+rVV10": -1.11, "RPBE": -1.36}, {"member": "bare AlN(10-10)", "note": "In PBEsol and rev-vdW-DF2 its lone adatom is another, from a wider search. Its own record lists doubts.", "r²SCAN+rVV10": 0.46, "PBEsol": 0.17, "rev-vdW-DF2": 0.07, "HSE06+D3(BJ)": 0.51}, {"member": "bare CoSi₂(111), ending in a Si–Co–Si trilayer", "note": "Its flat form's atoms differ in height by 1.0 Å, so that form isn't a level layer.", "r²SCAN+rVV10": 3.91, "RPBE": 3.87}, {"member": "bare GaN(10-10)", "note": "Its flat form's atoms differ in height by 0.9 Å, so that form isn't a level layer. In PBEsol and rev-vdW-DF2 its lone adatom is another, from a wider search. Its own record lists doubts.", "r²SCAN+rVV10": 0.46, "PBEsol": 0.43, "rev-vdW-DF2": 0.35, "HSE06+D3(BJ)": 0.64}, {"member": "bare IrO₂(110)", "note": "Its own record lists doubts.", "r²SCAN+rVV10": 1.16, "RPBE": 0.65}, {"member": "bare MgO(100)", "note": "Its flat form's atoms differ in height by 1.1 Å, so that form isn't a level layer. Its own record lists doubts.", "r²SCAN+rVV10": -0.42, "PBEsol": -0.55, "rev-vdW-DF2": -0.57, "HSE06+D3(BJ)": -0.21}, {"member": "bare NiAl(110)", "r²SCAN+rVV10": 0.82, "RPBE": 0.49}, {"member": "bare RuAl(110)", "note": "Its own record lists doubts.", "PBEsol": 1.19, "r²SCAN+rVV10": 1.46, "RPBE": 1.11}, {"member": "bare RuO₂(110)", "note": "In r²SCAN+rVV10 its lone adatom is another, from a wider search. Its own record lists doubts.", "PBEsol": 0.58, "r²SCAN+rVV10": 1.01, "RPBE": 0.38}, {"member": "bare TiC(100)", "note": "A reacted structure lies 0.4 eV lower in r²SCAN+rVV10. Its own record lists doubts.", "r²SCAN+rVV10": 0.96, "RPBE": 0.9}, {"member": "bare TiN(100)", "r²SCAN+rVV10": 0.06, "RPBE": -0.03}, {"member": "bare TiN(111), ending in Ti", "note": "Its own record lists doubts.", "PBEsol": 1.63, "r²SCAN+rVV10": 1.62, "RPBE": 1.45}, {"member": "bare WC(0001), ending in W", "r²SCAN+rVV10": 1.24, "RPBE": 0.99}, {"member": "bare ZrN(100)", "r²SCAN+rVV10": -0.26, "RPBE": -0.38}, {"member": "bare hexagonal La₂O₃(0001)", "note": "Its own record lists doubts.", "r²SCAN+rVV10": -0.18, "PBEsol": -0.25, "rev-vdW-DF2": -0.32, "HSE06+D3(BJ)": 0.47}, {"member": "bare monoclinic HfO₂(-111)", "note": "Its own record lists doubts.", "r²SCAN+rVV10": 0.19, "PBEsol": -0.12, "rev-vdW-DF2": -0.15, "HSE06+D3(BJ)": 0.5}, {"member": "bare monoclinic WO₃(001)", "note": "Its heaped form reaches 1.3 Å deeper than the flat one, into the surface or a hollow of it, and so isn't a mound on top. Its own record lists doubts.", "r²SCAN+rVV10": 0.21, "PBEsol": 0.77, "rev-vdW-DF2": 0.87, "HSE06+D3(BJ)": -0.17}, {"member": "bare monoclinic ZrO₂(-111)", "note": "Its own record lists doubts.", "r²SCAN+rVV10": 0.17, "PBEsol": -0.26, "rev-vdW-DF2": -0.3, "HSE06+D3(BJ)": 0.54}, {"member": "bare rutile TiO₂(110)", "note": "Its own record lists doubts.", "r²SCAN+rVV10": 0.35, "PBEsol": -0.38, "rev-vdW-DF2": -0.2, "HSE06+D3(BJ)": 0.34}, {"member": "bare wurtzite ZnO(10-10)", "note": "Its flat form's atoms differ in height by 0.9 Å, so that form isn't a level layer. A reacted structure lies 0.5 eV lower in r²SCAN+rVV10. In PBEsol and rev-vdW-DF2 its lone adatom is another, from a wider search. Its own record lists doubts.", "r²SCAN+rVV10": 0.22, "PBEsol": 0.1, "rev-vdW-DF2": 0.05, "HSE06+D3(BJ)": 0.48}, {"member": "bare α-MoO₃(010)", "note": "Its flat form's atoms differ in height by 2.3 Å, so that form isn't a level layer. In PBEsol and rev-vdW-DF2 a structure is from another search. Its own record lists doubts.", "r²SCAN+rVV10": 0.32, "PBEsol": 0.28, "rev-vdW-DF2": 0.35, "HSE06+D3(BJ)": -0.05}, {"member": "bare β-Mo₂N(001)", "note": "A reacted structure lies 0.3 eV lower in PBEsol. Its own record lists doubts.", "PBEsol": 1.27, "r²SCAN+rVV10": 1.23, "RPBE": 0.83}, {"member": "bare β-Si₃N₄(0001)", "note": "Its heaped form reaches 1.4 Å deeper than the flat one, into the surface or a hollow of it, and so isn't a mound on top. Its own record lists doubts.", "r²SCAN+rVV10": 0.32, "PBEsol": 0.35, "rev-vdW-DF2": 0.39, "HSE06+D3(BJ)": 0.16}, {"member": "bare θ-TaN(0001), ending in Ta", "note": "Its own record lists doubts.", "PBEsol": 1.85, "r²SCAN+rVV10": 1.56, "RPBE": 1.61}, {"member": "graphene", "r²SCAN+rVV10": -0.99, "PBEsol": -1.0, "rev-vdW-DF2": -1.0}, {"member": "hydroxylated monoclinic HfO₂(-111), with 2.3 terminal OH and 2.3 bridging OH per nm²", "note": "Its own record lists doubts.", "r²SCAN+rVV10": 0.32, "PBEsol": -0.7, "rev-vdW-DF2": -0.57, "HSE06+D3(BJ)": 0.75}, {"member": "monolayer 1T-HfS₂", "note": "Its flat form's atoms differ in height by 1.1 Å, so that form isn't a level layer. Its own record lists doubts.", "r²SCAN+rVV10": 1.11, "PBEsol": 2.53, "rev-vdW-DF2": 1.96, "HSE06+D3(BJ)": -0.23}, {"member": "monolayer 1T-PtSe₂", "note": "Its flat form's atoms differ in height by 1.1 Å, so that form isn't a level layer. A reacted structure lies 5.0 eV lower in r²SCAN+rVV10. Its own record lists doubts.", "r²SCAN+rVV10": -0.34, "HSE06+D3(BJ)": 0.05}, {"member": "monolayer MoSe₂", "note": "A reacted structure lies 2.7 eV lower in r²SCAN+rVV10. Its own record lists doubts.", "r²SCAN+rVV10": -0.7, "PBEsol": -1.5, "rev-vdW-DF2": -1.03, "HSE06+D3(BJ)": 0.23}, {"member": "monolayer WSe₂", "note": "Its flat form's atoms differ in height by 1.4 Å, so that form isn't a level layer. A reacted structure lies 2.3 eV lower in r²SCAN+rVV10. Its own record lists doubts.", "r²SCAN+rVV10": -0.42, "HSE06+D3(BJ)": -0.06}, {"member": "monolayer WS₂", "note": "Its own record lists doubts.", "r²SCAN+rVV10": -0.7, "PBEsol": -0.31, "rev-vdW-DF2": -0.6, "HSE06+D3(BJ)": -0.87}, {"member": "monolayer h-BN", "note": "Its own record lists doubts.", "r²SCAN+rVV10": -0.61, "HSE06+D3(BJ)": -0.19}, {"member": "α-cristobalite SiO₂(101) with 2.4 OSiMe₃ and 2.4 OH per nm²", "note": "Its flat form's atoms differ in height by 1.2 Å, so that form isn't a level layer. Its heaped form reaches 1.1 Å deeper than the flat one, into the surface or a hollow of it, and so isn't a mound on top. A reacted structure lies 2.2 eV lower in r²SCAN+rVV10. In rev-vdW-DF2 a structure is from another search. Its own record lists doubts.", "r²SCAN+rVV10": -0.77, "PBEsol": -1.23, "rev-vdW-DF2": -0.72, "HSE06+D3(BJ)": -0.33}, {"member": "α-cristobalite SiO₂(101) with 4.9 F per nm²", "note": "Its flat form's atoms differ in height by 1.1 Å, so that form isn't a level layer. A reacted structure lies 0.5 eV lower in r²SCAN+rVV10. Its own record lists doubts.", "r²SCAN+rVV10": -0.27, "HSE06+D3(BJ)": 0.08}, {"member": "α-cristobalite SiO₂(101) with 4.9 NH₂ per nm²", "note": "Its flat form's atoms differ in height by 1.2 Å, so that form isn't a level layer. A reacted structure lies 0.9 eV lower in r²SCAN+rVV10. Its own record lists doubts.", "r²SCAN+rVV10": -0.52, "PBEsol": 0.04, "rev-vdW-DF2": -0.4, "HSE06+D3(BJ)": -1.13}, {"member": "α-cristobalite SiO₂(101) with 4.9 single silanols per nm²", "note": "Its flat form's atoms differ in height by 1.2 Å, so that form isn't a level layer. A reacted structure lies 1.8 eV lower in r²SCAN+rVV10. Its own record lists doubts.", "r²SCAN+rVV10": -0.29, "PBEsol": -0.7, "rev-vdW-DF2": -0.56, "HSE06+D3(BJ)": 0.04}, {"member": "β-Si₃N₄(10-10) with 4.5 NH₂ and 4.5 NH per nm²", "note": "Its flat form's atoms differ in height by 1.1 Å, so that form isn't a level layer. Its heaped form reaches 0.9 Å deeper than the flat one, into the surface or a hollow of it, and so isn't a mound on top. Its own record lists doubts.", "r²SCAN+rVV10": -0.16, "PBEsol": -0.04, "rev-vdW-DF2": 0.02, "HSE06+D3(BJ)": -0.12}, {"member": "θ-TaN(0001), with a full layer of NH in the places of the next N", "note": "A reacted structure lies 1.8 eV lower in PBEsol. Its own record lists doubts.", "PBEsol": -0.02, "r²SCAN+rVV10": -0.4}], "agreement": {"margin": 0.05, "PBEsol against r²SCAN+rVV10": {"on_each_member's_sign": {"agree": 21, "disagree": 4, "too_close_to_tell": 3}, "on_each_pair's_order": {"agree": 304, "disagree": 51, "too_close_to_tell": 23}, "mean_difference": -0.0261, "mean_absolute_difference_as_percent_of_the_mean_size": 55.9, "mean_absolute_difference_in_changes_between_members_as_percent_of_their_mean_size": 64.1}, "RPBE against r²SCAN+rVV10": {"on_each_member's_sign": {"agree": 26, "disagree": 0, "too_close_to_tell": 1}, "on_each_pair's_order": {"agree": 306, "disagree": 17, "too_close_to_tell": 28}, "mean_difference": -0.191, "mean_absolute_difference_as_percent_of_the_mean_size": 26.1, "mean_absolute_difference_in_changes_between_members_as_percent_of_their_mean_size": 29.7}, "HSE06+D3(BJ) against r²SCAN+rVV10": {"on_each_member's_sign": {"agree": 15, "disagree": 5, "too_close_to_tell": 3}, "on_each_pair's_order": {"agree": 163, "disagree": 58, "too_close_to_tell": 32}, "mean_difference": 0.117, "mean_absolute_difference_as_percent_of_the_mean_size": 92.1, "mean_absolute_difference_in_changes_between_members_as_percent_of_their_mean_size": 91.1}, "rev-vdW-DF2 against r²SCAN+rVV10": {"on_each_member's_sign": {"agree": 14, "disagree": 4, "too_close_to_tell": 2}, "on_each_pair's_order": {"agree": 140, "disagree": 21, "too_close_to_tell": 29}, "mean_difference": -0.088, "mean_absolute_difference_as_percent_of_the_mean_size": 66.4, "mean_absolute_difference_in_changes_between_members_as_percent_of_their_mean_size": 71.3}}}, {"quantity": "binding per atom, against lone adatoms, in eV", "methods_and_checks": ["Slab DFT in our DFT code, on the lowest flat and heaped clusters that a search with learned potentials and DFT found. Each semilocal method relaxed those, and any hybrid's or VASP's values are single points. A positive binding is a gain. One that breaks or much stretches a bond of the slab counts as reacted, and is used only where no other was found, or where most clusters react. A cluster is heaped if an atom sits on top of others, or stands over 1.2 Å above one and clearly further from the slab, so an upright one counts. Any other is called flat, and can be tilted, puckered or even three-dimensional. Either may be a saddle. This method missed our own marks against measurements. In r²SCAN+rVV10, dimers' binding on metals had a median error of 47% (0.09 eV; always guessing the measured median gives 34%), too strong in 6 of 14, with the right sign in 10 of 11 changes over 0.1 eV. Lone atoms' binding, nearly all on metals, had a median error of 26% (0.53 eV; always guessing the measured median gives 15%), too strong in 21 of 26, with the right sign in 48 of 62 changes over 0.1 eV. Whether the flat cluster of six is the lower gave the observed wetting in 50 of 59 pairs, and wrongly said 'wets' in 9 and 'does not wet' in 0, while guessing that metals alone are wetted gets 50. No nitride, silica or passivated face was among these. The search can miss a form's lowest cluster, and the slab, its mesh or a sheet's cell can be too small. A search of twice the effort from another seed, on 25 random pairs whose surface mostly stays intact, ended over 0.1 eV lower for 8 of 129 structures and as much higher for 1 (by at most 1.2 eV, or 11% of that one's binding against free atoms). It found 6 forms that the first hadn't, and missed 3. With a denser mesh (and a metal one layer thicker) or a wider sheet, the binding per atom of 12 clusters of four against free atoms moved by at most 0.09 eV (2%). Heaped less flat moved by at most 0.11 eV (10% of its mean size), but for one case whose new search missed the lowest heap, by 2.0 eV."], "members": [{"member": "Ag(111)", "r²SCAN+rVV10": 0.6, "RPBE": 0.81}, {"member": "Al(111)", "note": "A reacted structure lies 2.8 eV lower in r²SCAN+rVV10. Its own record lists doubts.", "r²SCAN+rVV10": 0.68, "RPBE": 0.44}, {"member": "Co(0001)", "RPBE": 0.3, "r²SCAN+rVV10": 0.26}, {"member": "Cu(100)", "r²SCAN+rVV10": 0.45, "RPBE": 0.68}, {"member": "Cu(111)", "r²SCAN+rVV10": 0.47, "RPBE": 0.65}, {"member": "Ir(111)", "r²SCAN+rVV10": 0.25, "RPBE": 0.3}, {"member": "Mo(110)", "r²SCAN+rVV10": 0.28, "RPBE": 0.13}, {"member": "Pt(111)", "note": "Its own record lists doubts.", "r²SCAN+rVV10": 0.2, "RPBE": 0.28}, {"member": "Rh(111)", "note": "Its own record lists doubts.", "PBEsol": 0.52, "r²SCAN+rVV10": 0.39, "RPBE": 0.44}, {"member": "Ru(0001)", "note": "Its own record lists doubts.", "r²SCAN+rVV10": 0.32, "RPBE": 0.26}, {"member": "Ru(0001), with a quarter layer of O in hcp hollows (2×2)", "note": "A reacted structure lies 0.7 eV lower in r²SCAN+rVV10. Its own record lists doubts.", "r²SCAN+rVV10": 0.58, "RPBE": 0.62}, {"member": "Si(111), with one CH₃ on each top Si atom", "note": "Its flat form's atoms differ in height by 1.8 Å, so that form isn't a level layer. The cluster that the energies use lies wholly beneath the slab's top layer, so they say nothing of how the metal binds to this surface or wets it. A cluster on top may be only metastable, and bindings can't be compared between metals here. Its own record lists doubts.", "r²SCAN+rVV10": 0.54, "PBEsol": 0.69, "rev-vdW-DF2": 0.7, "HSE06+D3(BJ)": 0.32}, {"member": "Ta(110)", "r²SCAN+rVV10": 0.04, "RPBE": -0.06}, {"member": "Ti(0001)", "note": "Its own record lists doubts.", "PBEsol": 0.05, "r²SCAN+rVV10": 0.32, "RPBE": 0.07}, {"member": "TiN(111), with a full layer of F in the places of the next N", "note": "A reacted structure lies 2.3 eV lower in r²SCAN+rVV10. Its own record lists doubts.", "r²SCAN+rVV10": 1.08, "RPBE": 1.09}, {"member": "TiN(111), with a full layer of NH in the places of the next N", "note": "A reacted structure lies 0.6 eV lower in r²SCAN+rVV10. Its own record lists doubts.", "r²SCAN+rVV10": 0.2, "RPBE": 0.44}, {"member": "TiN(111), with a full layer of O in the places of the next N", "note": "Its own record lists doubts.", "r²SCAN+rVV10": 0.14, "RPBE": 0.33}, {"member": "TiN(111), with a full layer of O in the places of the next N, and H on one O in three", "note": "A reacted structure lies 2.6 eV lower in r²SCAN+rVV10. Its own record lists doubts.", "r²SCAN+rVV10": 0.86, "RPBE": 1.09}, {"member": "bare AlN(10-10)", "note": "In PBEsol and rev-vdW-DF2 its lone adatom is another, from a wider search. Its own record lists doubts.", "r²SCAN+rVV10": 0.7, "PBEsol": 0.77, "rev-vdW-DF2": 0.77, "HSE06+D3(BJ)": 0.34}, {"member": "bare CoSi₂(111), ending in a Si–Co–Si trilayer", "note": "Its flat form's atoms differ in height by 1.0 Å, so that form isn't a level layer.", "r²SCAN+rVV10": -0.52, "RPBE": -0.35}, {"member": "bare GaN(10-10)", "note": "Its flat form's atoms differ in height by 0.9 Å, so that form isn't a level layer. In PBEsol and rev-vdW-DF2 its lone adatom is another, from a wider search. Its own record lists doubts.", "r²SCAN+rVV10": 0.63, "PBEsol": 0.93, "rev-vdW-DF2": 0.87, "HSE06+D3(BJ)": 0.33}, {"member": "bare IrO₂(110)", "note": "Its own record lists doubts.", "r²SCAN+rVV10": 0.47, "RPBE": 0.52}, {"member": "bare MgO(100)", "note": "Its flat form's atoms differ in height by 1.1 Å, so that form isn't a level layer. Its own record lists doubts.", "r²SCAN+rVV10": 1.04, "PBEsol": 1.81, "rev-vdW-DF2": 1.57, "HSE06+D3(BJ)": 0.64}, {"member": "bare NiAl(110)", "r²SCAN+rVV10": 0.21, "RPBE": 0.37}, {"member": "bare RuAl(110)", "note": "Its own record lists doubts.", "PBEsol": 0.27, "r²SCAN+rVV10": 0.27, "RPBE": 0.28}, {"member": "bare RuO₂(110)", "note": "In r²SCAN+rVV10 its lone adatom is another, from a wider search. Its own record lists doubts.", "PBEsol": 0.65, "r²SCAN+rVV10": 0.39, "RPBE": 0.38}, {"member": "bare Si(100), with buckled dimers (p(2×2))", "note": "Its flat form's atoms differ in height by 2.5 Å, so that form isn't a level layer. The cluster that the energies use lies wholly beneath the slab's top layer, so they say nothing of how the metal binds to this surface or wets it. A reacted structure lies 1.2 eV lower in r²SCAN+rVV10. Its own record lists doubts.", "r²SCAN+rVV10": -0.84, "PBEsol": -0.61, "rev-vdW-DF2": -0.62}, {"member": "bare TaC(100)", "r²SCAN+rVV10": 0.92, "RPBE": 0.83}, {"member": "bare TiC(100)", "note": "A reacted structure lies 0.4 eV lower in r²SCAN+rVV10. Its own record lists doubts.", "r²SCAN+rVV10": 0.88, "RPBE": 0.84}, {"member": "bare TiN(100)", "r²SCAN+rVV10": 0.96, "RPBE": 0.98}, {"member": "bare TiN(111), ending in Ti", "note": "Its own record lists doubts.", "PBEsol": 0.16, "r²SCAN+rVV10": 0.32, "RPBE": 0.14}, {"member": "bare WC(0001), ending in W", "r²SCAN+rVV10": 0.08, "RPBE": 0.07}, {"member": "bare ZrN(100)", "r²SCAN+rVV10": 0.65, "RPBE": 0.67}, {"member": "bare cubic TaN(100), distorted", "note": "Its flat form's atoms differ in height by 1.1 Å, so that form isn't a level layer. Its own record lists doubts.", "PBEsol": 0.62, "r²SCAN+rVV10": 0.66, "RPBE": 0.6}, {"member": "bare hexagonal La₂O₃(0001)", "note": "Its own record lists doubts.", "r²SCAN+rVV10": 1.21, "PBEsol": 2.09, "rev-vdW-DF2": 1.8, "HSE06+D3(BJ)": 0.84}, {"member": "bare monoclinic HfO₂(-111)", "note": "Its own record lists doubts.", "r²SCAN+rVV10": 0.99, "PBEsol": 1.65, "rev-vdW-DF2": 1.48, "HSE06+D3(BJ)": 0.79}, {"member": "bare monoclinic WO₃(001)", "note": "In r²SCAN+rVV10 the lone adatom has sunk into the surface, while 1 of the 4 atoms of the cluster that the energies use lies over 1.5 Å higher. So its bindings against lone adatoms include the cost of bringing those up, and don't say how atoms bind when they meet on top of the surface. Its heaped form reaches 1.3 Å deeper than the flat one, into the surface or a hollow of it, and so isn't a mound on top. Its own record lists doubts.", "r²SCAN+rVV10": -0.6, "PBEsol": -0.1, "rev-vdW-DF2": 0.07, "HSE06+D3(BJ)": -0.91}, {"member": "bare monoclinic ZrO₂(-111)", "note": "Its own record lists doubts.", "r²SCAN+rVV10": 1.01, "PBEsol": 1.64, "rev-vdW-DF2": 1.48, "HSE06+D3(BJ)": 0.8}, {"member": "bare rutile TiO₂(110)", "note": "In r²SCAN+rVV10 the lone adatom has sunk into the surface, while 4 of the 4 atoms of the cluster that the energies use lie over 1.5 Å higher. So its bindings against lone adatoms include the cost of bringing those up, and don't say how atoms bind when they meet on top of the surface. Its own record lists doubts.", "r²SCAN+rVV10": -0.12, "PBEsol": -0.19, "rev-vdW-DF2": 0.08, "HSE06+D3(BJ)": 0.2}, {"member": "bare wurtzite ZnO(10-10)", "note": "Its flat form's atoms differ in height by 0.9 Å, so that form isn't a level layer. A reacted structure lies 0.5 eV lower in r²SCAN+rVV10. In PBEsol and rev-vdW-DF2 its lone adatom is another, from a wider search. Its own record lists doubts.", "r²SCAN+rVV10": 0.69, "PBEsol": 0.79, "rev-vdW-DF2": 0.79, "HSE06+D3(BJ)": 0.41}, {"member": "bare α-MoO₃(010)", "note": "In r²SCAN+rVV10 the lone adatom has sunk into the surface, while 3 of the 4 atoms of the cluster that the energies use lie over 1.5 Å higher. So its bindings against lone adatoms include the cost of bringing those up, and don't say how atoms bind when they meet on top of the surface. Its flat form's atoms differ in height by 2.3 Å, so that form isn't a level layer. In PBEsol and rev-vdW-DF2 a structure is from another search. Its own record lists doubts.", "r²SCAN+rVV10": -0.55, "PBEsol": -0.47, "rev-vdW-DF2": -0.48, "HSE06+D3(BJ)": -0.62}, {"member": "bare β-Mo₂N(001)", "note": "A reacted structure lies 0.3 eV lower in PBEsol. Its own record lists doubts.", "PBEsol": 0.25, "r²SCAN+rVV10": 0.29, "RPBE": 0.29}, {"member": "bare β-Si₃N₄(0001)", "note": "Its heaped form reaches 1.4 Å deeper than the flat one, into the surface or a hollow of it, and so isn't a mound on top. Its own record lists doubts.", "r²SCAN+rVV10": -0.03, "PBEsol": 0.07, "rev-vdW-DF2": 0.08, "HSE06+D3(BJ)": -0.09}, {"member": "bare θ-TaN(0001), ending in Ta", "note": "Its own record lists doubts.", "PBEsol": 0.0, "r²SCAN+rVV10": 0.01, "RPBE": -0.06}, {"member": "graphene", "r²SCAN+rVV10": 1.43, "PBEsol": 1.38, "rev-vdW-DF2": 1.47}, {"member": "hydroxylated monoclinic HfO₂(-111), with 2.3 terminal OH and 2.3 bridging OH per nm²", "note": "Its own record lists doubts.", "r²SCAN+rVV10": 0.89, "PBEsol": 0.76, "rev-vdW-DF2": 0.76, "HSE06+D3(BJ)": 0.94}, {"member": "monolayer 1T-HfS₂", "note": "Its flat form's atoms differ in height by 1.1 Å, so that form isn't a level layer. Its own record lists doubts.", "r²SCAN+rVV10": -0.08, "PBEsol": -0.08, "rev-vdW-DF2": -0.04, "HSE06+D3(BJ)": -0.16}, {"member": "monolayer 1T-PtSe₂", "note": "Its flat form's atoms differ in height by 1.1 Å, so that form isn't a level layer. A reacted structure lies 5.0 eV lower in r²SCAN+rVV10. Its own record lists doubts.", "r²SCAN+rVV10": 0.31, "HSE06+D3(BJ)": 0.08}, {"member": "monolayer MoSe₂", "note": "A reacted structure lies 2.7 eV lower in r²SCAN+rVV10. Its own record lists doubts.", "r²SCAN+rVV10": 0.64, "PBEsol": 0.63, "rev-vdW-DF2": 0.66, "HSE06+D3(BJ)": 0.65}, {"member": "monolayer WSe₂", "note": "Its flat form's atoms differ in height by 1.4 Å, so that form isn't a level layer. A reacted structure lies 2.3 eV lower in r²SCAN+rVV10. Its own record lists doubts.", "r²SCAN+rVV10": 0.76, "PBEsol": 0.71, "rev-vdW-DF2": 0.76, "HSE06+D3(BJ)": 0.86}, {"member": "monolayer WS₂", "note": "Its own record lists doubts.", "r²SCAN+rVV10": 0.62, "PBEsol": 0.61, "rev-vdW-DF2": 0.63, "HSE06+D3(BJ)": 0.61}, {"member": "monolayer h-BN", "note": "Its own record lists doubts.", "r²SCAN+rVV10": 1.38, "HSE06+D3(BJ)": 1.14}, {"member": "α-cristobalite SiO₂(101) with 2.4 OSiMe₃ and 2.4 OH per nm²", "note": "Its flat form's atoms differ in height by 1.2 Å, so that form isn't a level layer. Its heaped form reaches 1.1 Å deeper than the flat one, into the surface or a hollow of it, and so isn't a mound on top. A reacted structure lies 2.2 eV lower in r²SCAN+rVV10. In rev-vdW-DF2 a structure is from another search. Its own record lists doubts.", "r²SCAN+rVV10": 1.53, "PBEsol": 2.45, "rev-vdW-DF2": 1.97, "HSE06+D3(BJ)": 0.91}, {"member": "α-cristobalite SiO₂(101) with 4.9 Cl per nm²", "note": "In r²SCAN+rVV10 the lone adatom has sunk into the surface, while 2 of the 4 atoms of the cluster that the energies use lie over 1.5 Å higher. So its bindings against lone adatoms include the cost of bringing those up, and don't say how atoms bind when they meet on top of the surface. A reacted structure lies 3.7 eV lower in r²SCAN+rVV10. Its own record lists doubts.", "r²SCAN+rVV10": 1.31, "rev-vdW-DF2": 1.37, "HSE06+D3(BJ)": 1.23}, {"member": "α-cristobalite SiO₂(101) with 4.9 F per nm²", "note": "Its flat form's atoms differ in height by 1.1 Å, so that form isn't a level layer. A reacted structure lies 0.5 eV lower in r²SCAN+rVV10. Its own record lists doubts.", "r²SCAN+rVV10": 1.86, "PBEsol": 2.7, "rev-vdW-DF2": 2.21, "HSE06+D3(BJ)": 1.3}, {"member": "α-cristobalite SiO₂(101) with 4.9 NH₂ per nm²", "note": "Its flat form's atoms differ in height by 1.2 Å, so that form isn't a level layer. A reacted structure lies 0.9 eV lower in r²SCAN+rVV10. Its own record lists doubts.", "r²SCAN+rVV10": 0.9, "PBEsol": 0.85, "rev-vdW-DF2": 0.89, "HSE06+D3(BJ)": 0.76}, {"member": "α-cristobalite SiO₂(101) with 4.9 Si–CH₃ per nm²", "note": "A reacted structure lies 0.5 eV lower in r²SCAN+rVV10. Its own record lists doubts.", "r²SCAN+rVV10": 1.53, "PBEsol": 2.4, "rev-vdW-DF2": 2.05, "HSE06+D3(BJ)": 1.03}, {"member": "α-cristobalite SiO₂(101) with 4.9 Si–H per nm²", "note": "A reacted structure lies 0.8 eV lower in r²SCAN+rVV10. Its own record lists doubts.", "r²SCAN+rVV10": 1.94, "HSE06+D3(BJ)": 1.48}, {"member": "α-cristobalite SiO₂(101) with 4.9 single silanols per nm²", "note": "Its flat form's atoms differ in height by 1.2 Å, so that form isn't a level layer. A reacted structure lies 1.8 eV lower in r²SCAN+rVV10. Its own record lists doubts.", "r²SCAN+rVV10": 1.4, "PBEsol": 2.16, "rev-vdW-DF2": 1.9, "HSE06+D3(BJ)": 0.89}, {"member": "β-Si₃N₄(10-10) with 4.5 NH₂ and 4.5 NH per nm²", "note": "Its flat form's atoms differ in height by 1.1 Å, so that form isn't a level layer. Its heaped form reaches 0.9 Å deeper than the flat one, into the surface or a hollow of it, and so isn't a mound on top. Its own record lists doubts.", "r²SCAN+rVV10": 1.27, "PBEsol": 2.07, "rev-vdW-DF2": 1.75, "HSE06+D3(BJ)": 0.86}, {"member": "θ-TaN(0001), with a full layer of NH in the places of the next N", "note": "A reacted structure lies 1.8 eV lower in PBEsol. Its own record lists doubts.", "PBEsol": 0.34, "r²SCAN+rVV10": 0.02, "RPBE": 0.45}]}, {"quantity": "energy per atom over the bulk metal, in eV", "methods_and_checks": ["Slab DFT in our DFT code, on the lowest flat and heaped clusters that a search with learned potentials and DFT found. Each semilocal method relaxed those, and any hybrid's or VASP's values are single points. A positive binding is a gain. One that breaks or much stretches a bond of the slab counts as reacted, and is used only where no other was found, or where most clusters react. A cluster is heaped if an atom sits on top of others, or stands over 1.2 Å above one and clearly further from the slab, so an upright one counts. Any other is called flat, and can be tilted, puckered or even three-dimensional. Either may be a saddle. This method missed our own marks against measurements. In r²SCAN+rVV10, dimers' binding on metals had a median error of 47% (0.09 eV; always guessing the measured median gives 34%), too strong in 6 of 14, with the right sign in 10 of 11 changes over 0.1 eV. Lone atoms' binding, nearly all on metals, had a median error of 26% (0.53 eV; always guessing the measured median gives 15%), too strong in 21 of 26, with the right sign in 48 of 62 changes over 0.1 eV. Whether the flat cluster of six is the lower gave the observed wetting in 50 of 59 pairs, and wrongly said 'wets' in 9 and 'does not wet' in 0, while guessing that metals alone are wetted gets 50. No nitride, silica or passivated face was among these. The search can miss a form's lowest cluster, and the slab, its mesh or a sheet's cell can be too small. A search of twice the effort from another seed, on 25 random pairs whose surface mostly stays intact, ended over 0.1 eV lower for 8 of 129 structures and as much higher for 1 (by at most 1.2 eV, or 11% of that one's binding against free atoms). It found 6 forms that the first hadn't, and missed 3. With a denser mesh (and a metal one layer thicker) or a wider sheet, the binding per atom of 12 clusters of four against free atoms moved by at most 0.09 eV (2%). Heaped less flat moved by at most 0.11 eV (10% of its mean size), but for one case whose new search missed the lowest heap, by 2.0 eV."], "members": [{"member": "Ag(111)", "r²SCAN+rVV10": 1.69, "RPBE": 1.67}, {"member": "Al(111)", "note": "A reacted structure lies 2.8 eV lower in r²SCAN+rVV10. Its own record lists doubts.", "r²SCAN+rVV10": 1.05, "RPBE": 0.79}, {"member": "Co(0001)", "RPBE": 0.69, "r²SCAN+rVV10": 0.68}, {"member": "Cu(100)", "r²SCAN+rVV10": 1.04, "RPBE": 1.06}, {"member": "Cu(111)", "r²SCAN+rVV10": 1.29, "RPBE": 1.3}, {"member": "Ir(111)", "r²SCAN+rVV10": 0.56, "RPBE": 0.62}, {"member": "Mo(110)", "r²SCAN+rVV10": 0.38, "RPBE": 0.27}, {"member": "Pt(111)", "note": "Its own record lists doubts.", "r²SCAN+rVV10": 0.54, "RPBE": 0.66}, {"member": "Rh(111)", "note": "Its own record lists doubts.", "PBEsol": 0.89, "r²SCAN+rVV10": 0.68, "RPBE": 0.72}, {"member": "Ru(0001)", "note": "Its own record lists doubts.", "r²SCAN+rVV10": 0.55, "RPBE": 0.55}, {"member": "Ru(0001), with a quarter layer of O in hcp hollows (2×2)", "note": "A reacted structure lies 0.7 eV lower in r²SCAN+rVV10. Its own record lists doubts.", "r²SCAN+rVV10": 0.89, "RPBE": 0.93}, {"member": "Si(111), with one CH₃ on each top Si atom", "note": "Its flat form's atoms differ in height by 1.8 Å, so that form isn't a level layer. The cluster that the energies use lies wholly beneath the slab's top layer, so they say nothing of how the metal binds to this surface or wets it. A cluster on top may be only metastable, and bindings can't be compared between metals here. Its own record lists doubts.", "r²SCAN+rVV10": 1.08, "PBEsol": 0.49, "rev-vdW-DF2": 0.85}, {"member": "Ta(110)", "r²SCAN+rVV10": 0.2, "RPBE": 0.04}, {"member": "Ti(0001)", "note": "Its own record lists doubts.", "PBEsol": -0.01, "r²SCAN+rVV10": 0.42, "RPBE": -0.04}, {"member": "TiN(111), with a full layer of F in the places of the next N", "note": "A reacted structure lies 2.3 eV lower in r²SCAN+rVV10. Its own record lists doubts.", "r²SCAN+rVV10": 2.87, "RPBE": 2.51}, {"member": "TiN(111), with a full layer of NH in the places of the next N", "note": "A reacted structure lies 0.6 eV lower in r²SCAN+rVV10. Its own record lists doubts.", "r²SCAN+rVV10": 1.67, "RPBE": 1.52}, {"member": "TiN(111), with a full layer of O in the places of the next N", "note": "Its own record lists doubts.", "r²SCAN+rVV10": 1.89, "RPBE": 1.94}, {"member": "TiN(111), with a full layer of O in the places of the next N, and H on one O in three", "note": "A reacted structure lies 2.6 eV lower in r²SCAN+rVV10. Its own record lists doubts.", "r²SCAN+rVV10": 2.26, "RPBE": 2.2}, {"member": "bare AlN(10-10)", "note": "In PBEsol and rev-vdW-DF2 its lone adatom is another, from a wider search. Its own record lists doubts.", "r²SCAN+rVV10": 1.47, "PBEsol": 1.74, "rev-vdW-DF2": 1.59}, {"member": "bare CoSi₂(111), ending in a Si–Co–Si trilayer", "note": "Its flat form's atoms differ in height by 1.0 Å, so that form isn't a level layer.", "r²SCAN+rVV10": -0.11, "RPBE": -0.17}, {"member": "bare GaN(10-10)", "note": "Its flat form's atoms differ in height by 0.9 Å, so that form isn't a level layer. In PBEsol and rev-vdW-DF2 its lone adatom is another, from a wider search. Its own record lists doubts.", "r²SCAN+rVV10": 1.46, "PBEsol": 1.71, "rev-vdW-DF2": 1.54}, {"member": "bare IrO₂(110)", "note": "Its own record lists doubts.", "r²SCAN+rVV10": 0.4, "RPBE": 0.72}, {"member": "bare MgO(100)", "note": "Its flat form's atoms differ in height by 1.1 Å, so that form isn't a level layer. Its own record lists doubts.", "r²SCAN+rVV10": 2.26, "PBEsol": 2.46, "rev-vdW-DF2": 2.28}, {"member": "bare NiAl(110)", "r²SCAN+rVV10": 1.04, "RPBE": 1.03}, {"member": "bare RuAl(110)", "note": "Its own record lists doubts.", "PBEsol": 0.83, "r²SCAN+rVV10": 0.62, "RPBE": 0.63}, {"member": "bare RuO₂(110)", "note": "In r²SCAN+rVV10 its lone adatom is another, from a wider search. Its own record lists doubts.", "PBEsol": 1.13, "r²SCAN+rVV10": 0.79, "RPBE": 1.01}, {"member": "bare Si(100), with buckled dimers (p(2×2))", "note": "Its flat form's atoms differ in height by 2.5 Å, so that form isn't a level layer. The cluster that the energies use lies wholly beneath the slab's top layer, so they say nothing of how the metal binds to this surface or wets it. A reacted structure lies 1.2 eV lower in r²SCAN+rVV10. Its own record lists doubts.", "r²SCAN+rVV10": 0.44, "PBEsol": -0.15, "rev-vdW-DF2": 0.26}, {"member": "bare TaC(100)", "r²SCAN+rVV10": 0.99, "RPBE": 0.86}, {"member": "bare TiC(100)", "note": "A reacted structure lies 0.4 eV lower in r²SCAN+rVV10. Its own record lists doubts.", "r²SCAN+rVV10": 1.05, "RPBE": 0.94}, {"member": "bare TiN(100)", "r²SCAN+rVV10": 1.61, "RPBE": 1.51}, {"member": "bare TiN(111), ending in Ti", "note": "Its own record lists doubts.", "PBEsol": 0.47, "r²SCAN+rVV10": 0.4, "RPBE": 0.25}, {"member": "bare WC(0001), ending in W", "r²SCAN+rVV10": 0.37, "RPBE": 0.31}, {"member": "bare ZrN(100)", "r²SCAN+rVV10": 1.29, "RPBE": 1.21}, {"member": "bare cubic TaN(100), distorted", "note": "Its flat form's atoms differ in height by 1.1 Å, so that form isn't a level layer. Its own record lists doubts.", "PBEsol": 1.3, "r²SCAN+rVV10": 1.36, "RPBE": 1.25}, {"member": "bare hexagonal La₂O₃(0001)", "note": "Its own record lists doubts.", "PBEsol": 2.0, "rev-vdW-DF2": 1.87}, {"member": "bare monoclinic HfO₂(-111)", "note": "Its own record lists doubts.", "r²SCAN+rVV10": 1.83, "PBEsol": 2.06, "rev-vdW-DF2": 1.91}, {"member": "bare monoclinic WO₃(001)", "note": "Its heaped form reaches 1.3 Å deeper than the flat one, into the surface or a hollow of it, and so isn't a mound on top. Its own record lists doubts.", "r²SCAN+rVV10": 1.26, "PBEsol": 1.48, "rev-vdW-DF2": 1.39}, {"member": "bare monoclinic ZrO₂(-111)", "note": "Its own record lists doubts.", "r²SCAN+rVV10": 1.82, "PBEsol": 2.06, "rev-vdW-DF2": 1.9}, {"member": "bare rutile TiO₂(110)", "note": "Its own record lists doubts.", "r²SCAN+rVV10": 1.65, "PBEsol": 1.93, "rev-vdW-DF2": 1.8}, {"member": "bare wurtzite ZnO(10-10)", "note": "Its flat form's atoms differ in height by 0.9 Å, so that form isn't a level layer. A reacted structure lies 0.5 eV lower in r²SCAN+rVV10. In PBEsol and rev-vdW-DF2 its lone adatom is another, from a wider search. Its own record lists doubts.", "r²SCAN+rVV10": 1.72, "PBEsol": 2.0, "rev-vdW-DF2": 1.8}, {"member": "bare α-MoO₃(010)", "note": "Its flat form's atoms differ in height by 2.3 Å, so that form isn't a level layer. In PBEsol and rev-vdW-DF2 a structure is from another search. Its own record lists doubts.", "r²SCAN+rVV10": 0.96, "PBEsol": 1.16, "rev-vdW-DF2": 1.16}, {"member": "bare β-Mo₂N(001)", "note": "A reacted structure lies 0.3 eV lower in PBEsol. Its own record lists doubts.", "PBEsol": 0.85, "r²SCAN+rVV10": 0.84, "RPBE": 0.87}, {"member": "bare β-Si₃N₄(0001)", "note": "Its heaped form reaches 1.4 Å deeper than the flat one, into the surface or a hollow of it, and so isn't a mound on top. Its own record lists doubts.", "r²SCAN+rVV10": 0.33, "PBEsol": 0.63, "rev-vdW-DF2": 0.56}, {"member": "bare θ-TaN(0001), ending in Ta", "note": "Its own record lists doubts.", "PBEsol": 0.15, "r²SCAN+rVV10": 0.1, "RPBE": -0.02}, {"member": "graphene", "r²SCAN+rVV10": 2.66, "PBEsol": 2.68, "rev-vdW-DF2": 2.54}, {"member": "hydroxylated monoclinic HfO₂(-111), with 2.3 terminal OH and 2.3 bridging OH per nm²", "note": "Its own record lists doubts.", "r²SCAN+rVV10": 1.9, "PBEsol": 2.19, "rev-vdW-DF2": 2.01}, {"member": "monolayer 1T-HfS₂", "note": "Its flat form's atoms differ in height by 1.1 Å, so that form isn't a level layer. Its own record lists doubts.", "r²SCAN+rVV10": 1.42, "PBEsol": 1.04, "rev-vdW-DF2": 1.22}, {"member": "monolayer 1T-PtSe₂", "note": "Its flat form's atoms differ in height by 1.1 Å, so that form isn't a level layer. A reacted structure lies 5.0 eV lower in r²SCAN+rVV10. Its own record lists doubts.", "r²SCAN+rVV10": 2.06, "rev-vdW-DF2": 2.02}, {"member": "monolayer MoSe₂", "note": "A reacted structure lies 2.7 eV lower in r²SCAN+rVV10. Its own record lists doubts.", "r²SCAN+rVV10": 2.26, "PBEsol": 2.26, "rev-vdW-DF2": 2.18}, {"member": "monolayer WSe₂", "note": "Its flat form's atoms differ in height by 1.4 Å, so that form isn't a level layer. A reacted structure lies 2.3 eV lower in r²SCAN+rVV10. Its own record lists doubts.", "r²SCAN+rVV10": 2.42, "PBEsol": 2.4, "rev-vdW-DF2": 2.33}, {"member": "monolayer WS₂", "note": "Its own record lists doubts.", "r²SCAN+rVV10": 2.13, "PBEsol": 2.04, "rev-vdW-DF2": 2.03}, {"member": "monolayer h-BN", "note": "Its own record lists doubts.", "r²SCAN+rVV10": 2.77, "PBEsol": 2.82, "rev-vdW-DF2": 2.68}, {"member": "α-cristobalite SiO₂(101) with 2.4 OSiMe₃ and 2.4 OH per nm²", "note": "Its flat form's atoms differ in height by 1.2 Å, so that form isn't a level layer. Its heaped form reaches 1.1 Å deeper than the flat one, into the surface or a hollow of it, and so isn't a mound on top. A reacted structure lies 2.2 eV lower in r²SCAN+rVV10. In rev-vdW-DF2 a structure is from another search. Its own record lists doubts.", "r²SCAN+rVV10": 2.56, "PBEsol": 2.67, "rev-vdW-DF2": 2.62}, {"member": "α-cristobalite SiO₂(101) with 4.9 Cl per nm²", "note": "A reacted structure lies 3.7 eV lower in r²SCAN+rVV10. Its own record lists doubts.", "r²SCAN+rVV10": 2.82, "PBEsol": 2.93, "rev-vdW-DF2": 2.77}, {"member": "α-cristobalite SiO₂(101) with 4.9 F per nm²", "note": "Its flat form's atoms differ in height by 1.1 Å, so that form isn't a level layer. A reacted structure lies 0.5 eV lower in r²SCAN+rVV10. Its own record lists doubts.", "r²SCAN+rVV10": 2.75, "PBEsol": 2.96, "rev-vdW-DF2": 2.81}, {"member": "α-cristobalite SiO₂(101) with 4.9 NH₂ per nm²", "note": "Its flat form's atoms differ in height by 1.2 Å, so that form isn't a level layer. A reacted structure lies 0.9 eV lower in r²SCAN+rVV10. Its own record lists doubts.", "r²SCAN+rVV10": 2.47, "PBEsol": 2.66, "rev-vdW-DF2": 2.44}, {"member": "α-cristobalite SiO₂(101) with 4.9 Si–CH₃ per nm²", "note": "A reacted structure lies 0.5 eV lower in r²SCAN+rVV10. Its own record lists doubts.", "r²SCAN+rVV10": 2.81, "PBEsol": 2.97, "rev-vdW-DF2": 2.78}, {"member": "α-cristobalite SiO₂(101) with 4.9 Si–H per nm²", "note": "A reacted structure lies 0.8 eV lower in r²SCAN+rVV10. Its own record lists doubts.", "r²SCAN+rVV10": 2.51}, {"member": "α-cristobalite SiO₂(101) with 4.9 single silanols per nm²", "note": "Its flat form's atoms differ in height by 1.2 Å, so that form isn't a level layer. A reacted structure lies 1.8 eV lower in r²SCAN+rVV10. Its own record lists doubts.", "r²SCAN+rVV10": 2.65, "PBEsol": 2.85, "rev-vdW-DF2": 2.63}, {"member": "β-Si₃N₄(10-10) with 4.5 NH₂ and 4.5 NH per nm²", "note": "Its flat form's atoms differ in height by 1.1 Å, so that form isn't a level layer. Its heaped form reaches 0.9 Å deeper than the flat one, into the surface or a hollow of it, and so isn't a mound on top. Its own record lists doubts.", "r²SCAN+rVV10": 2.24, "PBEsol": 2.47, "rev-vdW-DF2": 2.25}, {"member": "θ-TaN(0001), with a full layer of NH in the places of the next N", "note": "A reacted structure lies 1.8 eV lower in PBEsol. Its own record lists doubts.", "PBEsol": 1.88, "RPBE": 1.91}]}]}